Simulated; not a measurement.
{"series": "Adsorption of the hydrogen halides on bare amorphous InGaZnO₄", "what_changes": "the halogen", "about": "These values are gathered from the members' own records, and the series may have further members that aren't given here. A pair of members is compared in the methods that have both. The methods disagree on it if two put it in opposite orders, each by more than any stated margin, and it's otherwise too close to tell if one is within that margin. Signs are counted likewise. A percentage is null where the mean size is within the margin. Agreement between methods doesn't show that they're right.", "quantities": [{"quantity": "adsorption energy, in eV", "methods_and_checks": ["Plane-wave PAW DFT, with one adsorbate in a periodic slab's cell. A learned potential proposed the poses, r²SCAN+rVV10 relaxed the best, and the other functionals took its lowest structure, which they relaxed again on metals and left as it was elsewhere, so another form may be lower in them. Each value is for the lowest structure found in which the adsorbate stays whole, counted from the clean slab and the free adsorbate, and is negative for binding. A member that reacted in every start, or in effect in its lowest structure, is missing. Reactions weren't searched for and no barrier was calculated, so a member with no remark on a lower product may be only metastable too. Members can also differ in their cell, as each one's coverage shows, and unlike surfaces in their slab's thickness and in how fully they're ended."], "members": [{"member": "HF", "note": "0.9 per nm²; F partly bonded to the surface's Zn at 2.32 Å, hydrogen-bonded, reaching below the outermost atoms; the search also met a lower product of a reaction, at -1.96 eV in r²SCAN+rVV10; its class is unchecked against measurements", "r²SCAN+rVV10": -0.91, "rev-vdW-DF2": -0.73, "RPBE-D3": -0.64, "HSE06-D3": -0.71, "ωB97M-V": -0.77}, {"member": "HCl", "note": "0.9 per nm²; hydrogen-bonded, reaching below the outermost atoms; the search also met a lower product of a reaction, at -2.61 eV in r²SCAN+rVV10; its class is unchecked against measurements; its own record has a doubt. ", "r²SCAN+rVV10": -0.35, "rev-vdW-DF2": -0.21, "RPBE-D3": -0.19, "HSE06-D3": -0.28, "ωB97M-V": -0.27}], "agreement": {"margin": 0.05, "all methods": {"on_each_member's_sign": {"agree": 2, "disagree": 0}, "on_each_pair's_order": {"agree": 1, "disagree": 0}}, "rev-vdW-DF2 against r²SCAN+rVV10": {"on_each_member's_sign": {"agree": 2, "disagree": 0}, "on_each_pair's_order": {"agree": 1, "disagree": 0}, "mean_difference": 0.16, "mean_absolute_difference_as_percent_of_the_mean_size": 25.4, "mean_absolute_difference_in_changes_between_members_as_percent_of_their_mean_size": 7.1}, "RPBE-D3 against r²SCAN+rVV10": {"on_each_member's_sign": {"agree": 2, "disagree": 0}, "on_each_pair's_order": {"agree": 1, "disagree": 0}, "mean_difference": 0.215, "mean_absolute_difference_as_percent_of_the_mean_size": 34.1, "mean_absolute_difference_in_changes_between_members_as_percent_of_their_mean_size": 19.6}, "HSE06-D3 against r²SCAN+rVV10": {"on_each_member's_sign": {"agree": 2, "disagree": 0}, "on_each_pair's_order": {"agree": 1, "disagree": 0}, "mean_difference": 0.135, "mean_absolute_difference_as_percent_of_the_mean_size": 21.4, "mean_absolute_difference_in_changes_between_members_as_percent_of_their_mean_size": 23.2}, "ωB97M-V against r²SCAN+rVV10": {"on_each_member's_sign": {"agree": 2, "disagree": 0}, "on_each_pair's_order": {"agree": 1, "disagree": 0}, "mean_difference": 0.11, "mean_absolute_difference_as_percent_of_the_mean_size": 17.5, "mean_absolute_difference_in_changes_between_members_as_percent_of_their_mean_size": 10.7}}}]}